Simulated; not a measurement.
{"material": "Pmmn Ag₃Sn(021) on P-3m1 SnS₂(0001)", "family": "metals on semiconductors and insulators", "design": {"substrate": "SnS2", "film": "Ag3Sn", "fit": 1}, "method": "One abrupt interface between two stoichiometric slabs in vacuum, at 0 K, with the film strained to the substrate. Indices are on the axes of each space group's standard setting. Each crystal was relaxed beforehand in r²SCAN+rVV10 in VASP. The learned potential PET-MAD ranked its faces and endings, and with D3 chose the arrangement, and but for magnetic metals and some other magnets set the film's thinning and inner displacements and each slab's far face, which DFT holds as they are. r²SCAN+rVV10 in our DFT code (PAW, 480 eV, dipole correction) relaxed up to 6 Å on each side of the interface, and the same atoms of each slab alone, for up to three pairs of endings. The values are those of the pair with the highest work of separation less the cost of its two cuts, which is the potential's less what the bare slabs gain in DFT. Band edges are those of the unstrained bulk crystals in HSE06, plus any spin–orbit shift from r²SCAN in VASP, lined up by the atoms' potentials in each slab's middle, and followed to the interface along any field there.", "check_against_measurements": {"summary": "The barriers were compared with published measurements on 249 pairs, whatever face was measured and with a pair's two barriers related by its measured gap, and were 0.45 eV off for electrons and 0.53 for holes (root mean square), with the largest misses on wide gaps. Their differences between two substrates under one metal beat predicting none, though for electrons only narrowly without the gaps of over 5 eV, but those between two metals on one substrate didn't: they were 0.44 eV off against 0.38, though 70% of those measured at 0.2 eV or more had the right sign. The works were compared with those of 62 pairs, mostly from liquid drops on ceramics or glass and then raised by 28% (the median by which the solid metals' calculated surface energies exceed their liquids' measured surface tensions), and were 0.76 J/m² too high on average, most of all on nitrides, SiC and diamond, and their differences were worse than predicting none (1.04 against 0.54 J/m²). The dipole is unchecked. Where two metals' barriers were calculated to differ by 0.65 eV or more, the measured difference was typically a third of that, so a ranking of metals is the calculation's, and may not hold in real contacts. The 25 electron barriers that were calculated at 0.6 eV or less, with 1.5 eV or more for holes, were 0.5 eV too low on average. About a fifth of the library was added after this comparison: most of its magnets, ordered alloys and semimetals, every crystal of over 24 atoms, and those with Pr, Nd or a noble gas. Eleven electron barriers with those metals, seven of them Cr's, were then 0.77 eV off, or 0.43 without Cr on BN, which was 2.2 eV too low. Three more were stopped unfinished.", "properties": {"electron barrier": {"bar": "missed, with an error in a change of substrate of 0.63 eV, against a bar of 0.40 and 1.31 for predicting no change", "least_change_taken_as_resolved": "0.65 eV"}, "hole barrier": {"bar": "missed, with an error in a change of substrate of 0.80 eV, against a bar of 0.40 and 1.71 for predicting no change", "least_change_taken_as_resolved": "0.8 eV"}}, "failed": {"a barrier's change between two metals on one substrate": "an error of 0.44 eV, against a bar of 0.40 and 0.38 for predicting no change", "work of separation": "an error in a change of 1.04 J/m², against a bar of 0.45 and 0.54 for predicting no change"}}, "known_limit": "Against measurements of liquid metals on crystals with a gap, this method's works of separation did worse than predicting no change. They are those of ideal, clean faces, and can be many times the measured ones, above all on diamond, SiC and nitrides.", "warnings": ["Nothing tests how far the two crystals would react in time, or whether this interface could be grown. Other faces, endings or oxygen contents can give very different values."], "caution": "Some of these results are doubtful; see the notes after them.", "substrate": {"formula": "SnS2", "space_group": "P-3m1", "lattice_lengths_A": [3.664, 3.664, 5.928], "face": "(0001)", "cells_in_the_ending": 1, "outer_planes_before_relaxing": "S, Sn at 1.5 Å, S at 2.9 Å", "on_the_relaxed_bare_face": "each element's outermost atom lies at a depth of 0.0 Å for S and 1.5 Å for Sn", "hse06_gap_eV": 2.28, "r2scan_rvv10_gap_without_spin_orbit_coupling_eV": 1.69, "spin_orbit_coupling_included": true, "bare_ionisation_energy_eV": 7.31, "bare_electron_affinity_eV": 5.03}, "film": {"formula": "Ag3Sn", "space_group": "Pmmn", "lattice_lengths_A": [4.764, 6.022, 5.165], "face": "(021)", "cells_in_the_ending": 1, "outer_planes_before_relaxing": "Ag₃Sn, Ag₃Sn at 0.9 Å, Ag₃Sn at 2.6 Å", "on_the_relaxed_bare_face": "each element's outermost atom lies at a depth of 0.0 Å for Sn and 0.2 Å for Ag", "note": "The lattice lengths are the unstrained crystal's, and the bare levels the strained film's.", "bare_work_function_eV": 4.42}, "fit": "2 cells of Ag₃Sn(021) on 10 of SnS₂(0001), with [100] along [5-4-10], in 116.3 Å² and 200 atoms; the film is strained by +4.0% and −1.9% in the plane and −1.0% along its normal", "values": {"electron_barrier_eV": 0.24, "hole_barrier_eV": 2.04, "work_of_separation_J_per_m2": 0.57, "shortest_distance_across_A": 2.58, "interface_dipole_eV": -0.85}, "standard_errors": {"electron_barrier_eV": 0.2, "hole_barrier_eV": 0.2, "interface_dipole_eV": 0.2}, "definitions": {"electron_barrier_eV": "The substrate's conduction edge less the Fermi level.", "hole_barrier_eV": "The Fermi level less the substrate's valence edge.", "work_of_separation_J_per_m2": "The energy to part the interface into two relaxed slabs, with the film still strained.", "shortest_distance_across_A": "The shortest distance between an atom of the substrate and one of the film.", "interface_dipole_eV": "How far joining raises the film's levels against the substrate's, from where a common vacuum level puts them.", "standard_errors": "Rough allowances for tied endings, a field in a slab, charge in r²SCAN's bands or a semimetal's gap on the k-mesh. They aren't statistical, and leave out the method's own error."}, "search": ["the learned potential PET-MAD, with D3's dispersion, relaxed 32 placings, and has a work of separation of 0.73 J/m² for this one", "SnS₂ ends, before relaxing and in one cell of its face, in S, Sn at 1.5 Å, S at 2.9 Å", "Ag₃Sn ends, before relaxing and in one cell of its face, in Ag₃Sn, Ag₃Sn at 0.9 Å, Ag₃Sn at 2.6 Å"], "other_endings": [], "bonding": "shortest distance across 2.58 Å (Ag–S, the film's atom first); contacts within 1.17 times their covalent radii and 0.7 Å of both atoms' shortest: Ag–S 5.2 per nm² at 2.58–2.74 Å", "structure": {"cell_A": [[-1.832, 9.519, 0.0], [-10.992, -6.346, 0.0], [0.0, 0.0, 48.0]], "symbols": "S Sn S S Sn S S Sn S S Sn S S Sn S S Sn S S Sn S S Sn S S Sn S S Sn S S Sn S S Sn S S Sn S S Sn S S Sn S S Sn S S Sn S S Sn S S Sn S S Sn S S Sn S S Sn S S Sn S S Sn S S Sn S S Sn S S Sn S S Sn S S Sn S S Sn S S Sn S S Sn S S Sn S S Sn S S Sn S S Sn S S Sn S S Sn S S Sn S S Sn S Ag Sn Ag Ag Ag Ag Sn Ag Ag Sn Ag Ag Ag Ag Sn Ag Ag Sn Ag Ag Ag Ag Sn Ag Ag Sn Ag Ag Ag Ag Sn Ag Ag Sn Ag Ag Ag Ag Sn Ag Ag Sn Ag Ag Ag Ag Sn Ag Ag Sn Ag Ag Ag Ag Sn Ag Ag Sn Ag Ag Ag Ag Sn Ag Ag Sn Ag Ag Ag Ag Sn Ag Ag Sn Ag Ag Ag Ag Sn Ag", "substrate_atoms": 120, "positions_from_the_learned_potential_A": [[-7.33, -2.11, 6.83], [-9.16, -3.17, 8.29], [-9.16, -1.05, 9.76], [-7.33, -2.12, 12.75], [-9.16, -3.17, 14.22], [-9.16, -1.06, 15.68], [-7.33, -2.12, 18.68], [-9.16, -3.17, 20.14], [-9.16, -1.06, 21.61], [-7.32, -2.1, 24.53], [-9.17, -3.13, 25.95], [-9.18, -1.07, 27.5], [-9.16, 1.06, 6.83], [-10.99, 0.0, 8.29], [-10.99, 2.12, 9.76], [-9.16, 1.06, 12.75], [-10.99, -0.0, 14.22], [-10.99, 2.12, 15.68], [-9.16, 1.06, 18.68], [-10.99, -0.0, 20.14], [-10.99, 2.12, 21.61], [-9.14, 1.08, 24.56], [-11.0, 0.02, 25.95], [-11.03, 2.14, 27.49], [-3.66, -2.11, 6.83], [-5.49, -3.17, 8.29], [-5.5, -1.05, 9.76], [-3.66, -2.12, 12.75], [-5.5, -3.17, 14.22], [-5.5, -1.06, 15.68], [-3.66, -2.12, 18.68], [-5.5, -3.17, 20.14], [-5.5, -1.06, 21.61], [-5.51, 7.39, 24.52], [-5.49, -3.15, 25.98], [-5.49, -1.06, 27.54], [-5.49, 1.06, 6.83], [-7.33, 0.0, 8.29], [-7.33, 2.12, 9.76], [-5.5, 1.06, 12.75], [-7.33, -0.0, 14.22], [-7.33, 2.12, 15.68], [-5.5, 1.06, 18.68], [-7.33, -0.0, 20.14], [-7.33, 2.12, 21.61], [-5.51, 1.05, 24.56], [-7.33, -0.01, 26.01], [-7.32, 2.09, 27.57], [-7.33, 4.23, 6.83], [-9.16, 3.18, 8.29], [-7.33, -4.23, 9.76], [-7.33, 4.23, 12.75], [-9.16, 3.17, 14.22], [-9.16, 5.29, 15.68], [-7.33, 4.23, 18.68], [-9.16, 3.17, 20.14], [-9.16, 5.29, 21.61], [-7.32, 4.2, 24.59], [-9.17, 3.17, 26.04], [-9.1, 5.32, 27.53], [-1.83, 1.06, 6.83], [-3.66, 0.0, 8.29], [-3.66, 2.12, 9.76], [-1.83, 1.06, 12.75], [-3.66, -0.0, 14.22], [-3.66, 2.12, 15.68], [-1.83, 1.06, 18.68], [-3.66, -0.0, 20.14], [-3.66, 2.12, 21.61], [-1.85, 1.06, 24.52], [-3.67, -0.02, 25.97], [-3.68, 2.08, 27.51], [-3.66, 4.23, 6.83], [-5.49, 3.18, 8.29], [-5.5, 5.29, 9.76], [-3.66, 4.23, 12.75], [-5.5, 3.17, 14.22], [-5.5, 5.29, 15.68], [-3.66, 4.23, 18.68], [-5.5, 3.17, 20.14], [-5.5, 5.29, 21.61], [-3.68, 4.22, 24.56], [-5.5, 3.15, 26.02], [-5.46, 5.32, 27.5], [-9.16, -5.29, 6.83], [-10.99, -6.34, 8.29], [-10.99, -4.23, 9.76], [-9.16, -5.29, 12.75], [0.0, 0.0, 14.22], [-10.99, -4.23, 15.68], [-9.16, -5.29, 18.68], [0.0, 0.0, 20.14], [-10.99, -4.23, 21.61], [-9.14, -5.26, 24.56], [-0.02, 0.01, 25.95], [-11.05, -4.22, 27.52], [-10.99, -2.11, 6.83], [-1.83, 3.18, 8.29], [-1.83, 5.29, 9.76], [-10.99, -2.12, 12.75], [-1.83, 3.17, 14.22], [-1.83, 5.29, 15.68], [-10.99, -2.12, 18.68], [-1.83, 3.17, 20.14], [-1.83, 5.29, 21.61], [-11.01, -2.1, 24.52], [-1.83, 3.18, 25.96], [-1.83, 5.34, 27.49], [-1.83, 7.41, 6.83], [-3.66, 6.35, 8.29], [-1.83, -1.05, 9.76], [-1.83, 7.4, 12.75], [-3.66, 6.35, 14.22], [-3.66, 8.46, 15.68], [-1.83, 7.4, 18.68], [-3.66, 6.35, 20.14], [-3.66, 8.46, 21.61], [-1.83, 7.41, 24.5], [-3.65, 6.36, 25.95], [-1.84, -1.06, 27.46], [-2.17, -0.87, 40.87], [-8.14, -1.69, 41.17], [-11.06, -2.06, 40.88], [-5.18, -1.29, 40.85], [-8.04, 5.63, 40.26], [-1.1, 1.7, 40.23], [-5.07, 6.07, 40.44], [-9.15, -4.22, 40.24], [-6.67, -1.5, 38.48], [-1.56, 4.09, 38.46], [-3.68, -1.07, 38.4], [-9.56, -1.86, 38.45], [-10.61, -4.44, 37.63], [-6.47, 5.85, 37.7], [-7.66, -4.05, 37.65], [-3.61, 6.27, 37.69], [-11.06, -2.06, 35.94], [-5.13, -1.28, 35.93], [-8.13, -1.67, 35.92], [-2.18, -0.88, 35.92], [-5.0, 6.07, 35.07], [-9.12, -4.25, 35.07], [-1.14, 1.71, 35.06], [-8.02, 5.67, 35.05], [-3.61, -1.09, 33.33], [-9.56, -1.85, 33.34], [-1.65, 4.1, 33.38], [-6.58, -1.46, 33.34], [-7.62, -4.05, 32.6], [-3.56, 6.28, 32.5], [-6.54, 5.91, 32.4], [-10.7, -4.43, 32.56], [-8.03, -1.67, 30.78], [-2.15, -0.88, 30.59], [-5.14, -1.25, 30.51], [-11.07, -2.04, 30.84], [-1.11, 1.74, 30.04], [-8.02, 5.64, 30.0], [-9.14, -4.24, 30.07], [-5.01, 6.04, 29.94], [-3.09, 3.89, 40.87], [-9.06, 3.07, 41.17], [-11.98, 2.7, 40.88], [-6.1, 3.47, 40.85], [-7.12, 0.87, 40.26], [-2.01, 6.46, 40.23], [-4.15, 1.31, 40.44], [-10.07, 0.54, 40.24], [-7.58, 3.26, 38.48], [-2.47, 8.85, 38.46], [-4.6, 3.69, 38.4], [-10.48, 2.9, 38.45], [-11.53, 0.32, 37.63], [-5.56, 1.09, 37.7], [-8.58, 0.71, 37.65], [-2.7, 1.51, 37.69], [-11.98, 2.7, 35.94], [-6.05, 3.48, 35.93], [-9.05, 3.09, 35.92], [-3.09, 3.88, 35.92], [-4.09, 1.31, 35.07], [-10.04, 0.51, 35.07], [-2.05, 6.47, 35.06], [-7.11, 0.91, 35.05], [-4.52, 3.68, 33.37], [-10.52, 2.88, 33.34], [-2.59, 8.84, 33.36], [-7.52, 3.3, 33.38], [-8.52, 0.7, 32.57], [-2.61, 1.49, 32.53], [-5.56, 1.08, 32.39], [-11.62, 0.34, 32.52], [-9.02, 3.09, 30.85], [-3.03, 3.9, 30.76], [-6.06, 3.51, 30.82], [-12.08, 2.72, 30.8], [-2.0, 6.44, 29.99], [-7.1, 0.98, 29.99], [-10.02, 0.53, 30.01], [-4.09, 1.37, 29.96]], "relaxed_positions_A": [[-7.33, -2.11, 6.83], [-9.16, -3.17, 8.29], [-9.16, -1.05, 9.76], [-7.33, -2.12, 12.75], [-9.16, -3.17, 14.22], [-9.16, -1.06, 15.68], [-7.33, -2.12, 18.68], [-9.16, -3.17, 20.14], [-9.16, -1.06, 21.61], [-7.31, -2.08, 24.58], [-9.17, -3.14, 26.01], [-9.19, -1.02, 27.59], [-9.16, 1.06, 6.83], [-10.99, 0.0, 8.29], [-10.99, 2.12, 9.76], [-9.16, 1.06, 12.75], [-10.99, 0.0, 14.22], [-10.99, 2.12, 15.68], [-9.16, 1.06, 18.68], [-10.99, 0.0, 20.14], [-10.99, 2.12, 21.61], [-9.14, 1.08, 24.61], [-11.0, 0.03, 26.01], [-11.04, 2.14, 27.54], [-3.66, -2.11, 6.83], [-5.49, -3.17, 8.29], [-5.5, -1.05, 9.76], [-3.66, -2.12, 12.75], [-5.5, -3.17, 14.22], [-5.5, -1.06, 15.68], [-3.66, -2.12, 18.68], [-5.5, -3.17, 20.14], [-5.5, -1.06, 21.61], [-5.52, 7.39, 24.55], [-5.5, -3.15, 26.04], [-5.48, -1.05, 27.59], [-5.49, 1.06, 6.83], [-7.33, 0.0, 8.29], [-7.33, 2.12, 9.76], [-5.5, 1.06, 12.75], [-7.33, 0.0, 14.22], [-7.33, 2.12, 15.68], [-5.5, 1.06, 18.68], [-7.33, 0.0, 20.14], [-7.33, 2.12, 21.61], [-5.52, 1.05, 24.59], [-7.33, -0.0, 26.08], [-7.3, 2.11, 27.6], [-7.33, 4.23, 6.83], [-9.16, 3.18, 8.29], [-7.33, -4.23, 9.76], [-7.33, 4.23, 12.75], [-9.16, 3.17, 14.22], [-9.16, 5.29, 15.68], [-7.33, 4.23, 18.68], [-9.16, 3.17, 20.14], [-9.16, 5.29, 21.61], [-7.32, 4.21, 24.62], [-9.17, 3.18, 26.08], [-9.1, 5.3, 27.62], [-1.83, 1.06, 6.83], [-3.66, 0.0, 8.29], [-3.66, 2.12, 9.76], [-1.83, 1.06, 12.75], [-3.66, 0.0, 14.22], [-3.66, 2.12, 15.68], [-1.83, 1.06, 18.68], [-3.66, 0.0, 20.14], [-3.66, 2.12, 21.61], [-1.86, 1.07, 24.54], [-3.67, -0.01, 26.0], [-3.68, 2.08, 27.53], [-3.66, 4.23, 6.83], [-5.49, 3.18, 8.29], [-5.5, 5.29, 9.76], [-3.66, 4.23, 12.75], [-5.5, 3.17, 14.22], [-5.5, 5.29, 15.68], [-3.66, 4.23, 18.68], [-5.5, 3.17, 20.14], [-5.5, 5.29, 21.61], [-3.68, 4.21, 24.58], [-5.49, 3.16, 26.05], [-5.45, 5.32, 27.53], [-9.16, -5.29, 6.83], [-10.99, -6.34, 8.29], [-10.99, -4.23, 9.76], [-9.16, -5.29, 12.75], [0.0, 0.0, 14.22], [-10.99, -4.23, 15.68], [-9.16, -5.29, 18.68], [0.0, 0.0, 20.14], [-10.99, -4.23, 21.61], [-9.13, -5.27, 24.58], [-0.02, 0.01, 25.98], [-11.06, -4.25, 27.58], [-10.99, -2.11, 6.83], [-1.83, 3.18, 8.29], [-1.83, 5.29, 9.76], [-10.99, -2.12, 12.75], [-1.83, 3.17, 14.22], [-1.83, 5.29, 15.68], [-10.99, -2.12, 18.68], [-1.83, 3.17, 20.14], [-1.83, 5.29, 21.61], [-11.01, -2.08, 24.55], [-1.81, 3.18, 26.01], [-1.84, 5.35, 27.52], [-1.83, 7.41, 6.83], [-3.66, 6.35, 8.29], [-1.83, -1.05, 9.76], [-1.83, 7.4, 12.75], [-3.66, 6.35, 14.22], [-3.66, 8.46, 15.68], [-1.83, 7.4, 18.68], [-3.66, 6.35, 20.14], [-3.66, 8.46, 21.61], [-1.83, 7.41, 24.52], [-3.65, 6.36, 25.98], [-1.85, -1.05, 27.48], [-2.19, -0.9, 40.91], [-8.16, -1.72, 41.22], [-11.08, -2.09, 40.92], [-5.2, -1.32, 40.89], [-8.05, 5.6, 40.31], [-1.11, 1.67, 40.27], [-5.09, 6.04, 40.48], [-9.17, -4.25, 40.29], [-6.68, -1.53, 38.53], [-1.57, 4.06, 38.5], [-3.7, -1.1, 38.45], [-9.58, -1.89, 38.49], [-10.63, -4.47, 37.68], [-6.49, 5.82, 37.75], [-7.68, -4.08, 37.69], [-3.63, 6.24, 37.73], [-11.08, -2.09, 35.99], [-5.14, -1.31, 35.98], [-8.15, -1.7, 35.96], [-2.19, -0.91, 35.96], [-5.02, 6.04, 35.12], [-9.14, -4.28, 35.12], [-1.15, 1.68, 35.11], [-8.04, 5.64, 35.09], [-3.6, -1.09, 33.37], [-9.59, -1.88, 33.39], [-1.65, 4.08, 33.41], [-6.58, -1.48, 33.38], [-7.64, -4.05, 32.61], [-3.53, 6.26, 32.53], [-6.53, 5.91, 32.45], [-10.69, -4.44, 32.56], [-8.03, -1.67, 30.84], [-2.12, -0.9, 30.65], [-5.13, -1.25, 30.6], [-11.07, -2.05, 30.85], [-1.14, 1.73, 30.07], [-7.98, 5.63, 30.03], [-9.14, -4.23, 30.05], [-5.02, 6.03, 29.98], [-3.1, 3.86, 40.91], [-9.07, 3.04, 41.22], [-11.99, 2.67, 40.92], [-6.12, 3.44, 40.89], [-7.14, 0.84, 40.31], [-2.03, 6.43, 40.27], [-4.17, 1.28, 40.48], [-10.08, 0.51, 40.29], [-7.6, 3.23, 38.53], [-2.49, 8.82, 38.5], [-4.61, 3.66, 38.45], [-10.49, 2.87, 38.49], [-11.55, 0.29, 37.68], [-5.57, 1.06, 37.75], [-8.59, 0.68, 37.69], [-2.71, 1.48, 37.73], [-12.0, 2.67, 35.99], [-6.06, 3.45, 35.98], [-9.06, 3.06, 35.96], [-3.11, 3.85, 35.96], [-4.1, 1.28, 35.12], [-10.06, 0.48, 35.12], [-2.07, 6.44, 35.11], [-7.12, 0.88, 35.09], [-4.51, 3.68, 33.42], [-10.53, 2.87, 33.39], [-2.59, 8.83, 33.38], [-7.53, 3.27, 33.4], [-8.55, 0.68, 32.57], [-2.62, 1.49, 32.57], [-5.59, 1.08, 32.43], [-11.6, 0.32, 32.52], [-9.04, 3.09, 30.9], [-3.02, 3.89, 30.81], [-6.05, 3.51, 30.87], [-12.07, 2.72, 30.82], [-1.99, 6.45, 30.01], [-7.11, 0.98, 30.0], [-10.03, 0.52, 29.97], [-4.11, 1.36, 29.99]], "largest_force_eV_per_A": 0.019}, "notes_on_the_results": {"warnings": ["The Fermi level has reached r²SCAN's own conduction band, whose carriers hold it back, so the barriers are less sure. The edges are read just behind the relaxed atoms."]}, "run_times": ["structure search with the learned potential PET-MAD and D3 (200 atoms): 434 s on 16 vCPUs (AMD EPYC).", "r²SCAN+rVV10 potentials and edges of a bulk crystal in our DFT code (3 atoms): 4 s on 16 vCPUs (AMD EPYC).", "HSE06 band edges of a bulk crystal in our DFT code (3 atoms): 7 s on 16 vCPUs (Intel Xeon).", "r²SCAN+rVV10 relaxation of a slab in our DFT code, 3 runs (80 to 200 atoms): 44 to 783 s each on 16 vCPUs (AMD EPYC).", "r²SCAN+rVV10 single point of a slab in our DFT code (200 atoms): 599 s on 60 vCPUs (Intel Xeon).", "r²SCAN+rVV10 single point of a slab in our DFT code, 2 runs (80 to 120 atoms): 91 to 211 s each on 16 vCPUs (AMD EPYC)."]}